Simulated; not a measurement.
{"reaction": "SiH2(CH3)2 + OH → SiH2(CH2)(CH3) + H2O", "what": "Abstraction in the gas: OH takes H from C.", "about": "One reaction of two uncharged molecules in the gas. The first is a precursor for atomic layer or chemical vapour deposition, a fragment of one or the product of its earlier exchanges, and the other a co-reactant, etchant, by-product or radical that it may meet. Such reactions run where doses overlap, and are only analogues of those on a surface. The reaction was listed by rule, so the same pair may react faster in another way, and its molecules may never have been made. Each is taken as a monomer, though some, such as BH3 and many of Al's, dimerise. Formulas show which atoms are joined, and no multiple bonds.", "method": {"program": "PySCF 2.15.1, in Gaussian basis sets with density fitting. Elements beyond Kr have scalar-relativistic core potentials, and lighter ones no relativity.", "search": "The learned potential OrbMol-v2 searched each molecule's shapes, conformers and spins. It sought the path from random guesses with the bonds half made, and by drawing the free molecules together, and followed each saddle down on both sides. Isomers of one complex are taken to interconvert freely.", "structures": "The lowest few forms of each molecule and the lowest path's saddles were relaxed in ωB97X-D3(BJ), in def2-TZVP with def2-SVP on C and H. So were that path's intermediates, and the reactants' complex and the deepest one where the potential binds them by over 34 kJ/mol, in one whole spin. That functional also gave the harmonic vibrations (by finite differences), the dipoles, the Mayer bond orders and the Hirshfeld charges, whose free atoms are spherical, spin-restricted Hartree–Fock ones.", "energies": "Single points on those structures in def2-TZVPD, with no counterpoise correction. ωB97M-V is the main method, and each molecule has the spin that is lowest in it. Open shells are unrestricted, and so is a singlet saddle, pair's complex or molecule with a partly filled d shell, where ωB97X-D3(BJ) finds that lower. Those states were tested for stability only in that functional, from which the others start. The d⁰ molecules of Cr, Ru and Os were tested too, unless a doubt says otherwise, but are taken as open shells only where all four functionals prefer that by 8 kJ/mol or more, since exact exchange favours it. Other singlet molecules are restricted and untested. r²SCAN has no exact exchange, and usually puts barriers too low. Spin–orbit coupling is left out, but for the levels of free O, OH and halogen atoms, which are from separate first-order PBE0 runs in our DFT code.", "CCSD(T)": "On restricted Hartree–Fock orbitals with a frozen core, in def2-TZVPP, plus MP2's change on going to def2-QZVPP. It isn't extrapolated to a complete basis. Transition metals' outer s and p shells, and the d shells of Ga to Br and In to I, are correlated in these valence bases with no counterpoise correction, which overbinds their saddles and complexes (by up to 26 kJ/mol, or 39%, in a few tests in MP2).", "thermal_terms": "Ideal gases at 1 bar, of rigid rotors with unscaled harmonic vibrations, each in one conformer. The entropy of modes under about 100 cm⁻¹ is damped by Grimme's formula. All the methods share these terms.", "rates": "Transition-state theory from the free reactants over each saddle, with Eckart's tunnelling. That is in series with their meeting, as hard spheres 5 Å across, and with the products' parting, by detailed balance with such a meeting (or for a single product, with its falling apart at kT/h). They're forward rates, in the limit of high pressure, with any complex in a steady state. An error of 10 kJ/mol changes one eightfold at 300 °C. The shared entropies' error can be tenfold too, and isn't in the spread."}, "known_errors": ["Against measurements on small molecules, ωB97M-V missed three of our five marks. Its reaction enthalpies are off by 7 kJ/mol on average (8%) in 27 cases with no transition metal, which passed, and by 20 (24%) in 14 with one, which missed. Its 16 rates of abstraction are off threefold on average, which passed. Its 12 other rates are off twentyfold, and their changes between like cases by 106%, which missed. The worst are its only two of transition metals: Ti(NMe2)4 with NH3 is ten million times too slow, for no known reason, and Fe(CO)4 with H2, which changes spin, 20,000 times too fast. Its 20 activation energies are off by 7 kJ/mol (42%), which missed. In that order CCSD(T), which lacks that Ti case, is off by 6%, 16%, elevenfold, eightfold and 21%. Four more cases have no calculated rate. Nearly all the rates are of silanes and germanes, and none is of Mo, W, Ru, Rh or Ir, nor of an exchange between centres, a silylation, an addition to an oxo or a transfer of O.", "In 47 random cases with a rate, most of them small, a separate search from other random starts gave one over ten times higher in 1 (2%), by 300,000 times, and over ten times lower in 2.", "DFT refines only the potential's lowest saddle for a stage, unless that fails. "], "molecules": {"SiH2(CH3)2": {"spin": "singlet", "reacting_bonds": ["C–H 1.10 Å, order 0.94"], "charges_e": ["C -0.24"], "dipole_D": 0.83, "symmetry_number": 2}, "OH": {"spin": "doublet", "dipole_D": 1.75, "symmetry_number": 1}, "SiH2(CH2)(CH3)": {"spin": "doublet", "dipole_D": 0.81, "symmetry_number": 1}, "H2O": {"spin": "singlet", "reacting_bonds": ["O–H 0.96 Å, order 1.00"], "dipole_D": 2.05, "symmetry_number": 2}}, "reaction_enthalpy_at_298_K_kJ_mol": {"ωB97M-V": -65.2, "PW6B95-D3(BJ)": -64.3, "PBE0-D3(BJ)": -66.4, "r²SCAN-D4": -72.9, "CCSD(T)": -71.8, "range": "8.6 kJ/mol, 13% of their mean size", "signs": "agree"}, "of_which_zero_point_kJ_mol": -3.0, "reaction_entropy_at_298_K_J_mol_K": 26.5, "ωB97M-V_reaction_free_energy_at_1_bar_kJ_mol": {"100 °C": -74.8, "200 °C": -77.2, "300 °C": -79.6, "400 °C": -81.9}, "paths": [{"whole_spin": "doublet", "tries": 300, "path": "The lowest found. A lower one may exist.", "stages": [{"saddle_between": "the reactants' complex and the products' complex, by descents in DFT", "imaginary_mode_cm-1": "812i", "enthalpy_over_the_free_reactants_at_298_K_kJ_mol": {"ωB97M-V": 3.5, "PW6B95-D3(BJ)": -6.1, "PBE0-D3(BJ)": -10.9, "r²SCAN-D4": -22.3, "CCSD(T)": 8.7, "range": "31.0 kJ/mol, 301% of their mean size", "signs": "differ"}, "of_which_zero_point_kJ_mol": -6.1, "entropy_at_298_K_J_mol_K": -113.7, "parting": ["C–H 1.20 Å, order 0.69"], "forming": ["O–H 1.35 Å, order 0.35"], "charge_on_the_first_reactants_atoms_e": 0.07, "spin_on_them": 0.36, "structure_Å": "C 0.00 0.00 0.00; H -0.61 -0.90 -0.21; H 1.01 -0.16 -0.41; H -0.45 0.85 -0.53; Si 0.06 0.32 1.84; H 0.86 1.54 2.13; H 0.70 -0.82 2.55; C -1.68 0.54 2.51; H -2.26 1.34 2.04; H -2.25 -0.46 2.18; H -1.76 0.61 3.60; O -2.76 -1.69 1.91; H -2.46 -2.13 2.72"}]}], "rates": {"°C": [100, 200, 300, 400], "log10_rate_constant_cm3_per_molecule_and_s": {"ωB97M-V": [-12.8, -12.6, -12.5, -12.4], "PW6B95-D3(BJ)": [-11.6, -11.7, -11.7, -11.7], "PBE0-D3(BJ)": [-10.9, -11.1, -11.3, -11.3], "r²SCAN-D4": [-9.6, -10.0, -10.3, -10.5], "CCSD(T)": [-13.5, -13.2, -13.0, -12.8], "range": [3.9, 3.2, 2.7, 2.3]}, "ωB97M-V_log10_chance_per_collision": [-3.6, -3.5, -3.4, -3.3], "ωB97M-V_limited_at_300_°C_by": "a saddle", "ωB97M-V_tunnelling_factor_at_the_highest_saddle": [1.4, 1.2, 1.2, 1.1]}, "run_times": ["search over shapes, conformers and spins, with the learned potential OrbMol-v2, 4 runs (2 to 11 atoms): 9 to 16 s each on 4 vCPUs (Intel Xeon).", "ωB97X-D3(BJ) relaxations and vibrations, and single points in four functionals, in PySCF, 4 runs (2 to 11 atoms): 7 to 173 s each on 4 vCPUs (AMD EPYC).", "search for a reaction's path, with the learned potential OrbMol-v2, 2 runs (13 atoms): 215 to 381 s each on 16 vCPUs (AMD EPYC).", "ωB97X-D3(BJ) saddle search and vibrations, and single points in four functionals, in PySCF (13 atoms): 1,033 s on 4 vCPUs (Intel Xeon).", "CCSD(T) in a triple-zeta basis, and MP2 in that and a quadruple-zeta one, in PySCF (13 atoms): 2,715 s on 16 vCPUs (AMD EPYC).", "CCSD(T) in a triple-zeta basis, and MP2 in that and a quadruple-zeta one, in PySCF, 2 runs (10 to 11 atoms): 155 to 438 s each on 8 vCPUs (AMD EPYC, Intel Xeon).", "CCSD(T) in a triple-zeta basis, and MP2 in that and a quadruple-zeta one, in PySCF, 2 runs (2 to 3 atoms): 5 s each on 4 vCPUs (AMD EPYC)."]}